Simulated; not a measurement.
{"material": "amorphous As₁₆Ge₁₄Si₁₁Se₅₉", "family": "chalcogenide glasses", "design": {"Ge": 14, "As": 16, "Sb": 0, "Si": 11, "Ga": 0, "chalcogens": {"Se": 100}}, "nominal_atomic_percent": {"As": 16, "Ge": 14, "Si": 11, "Se": 59.0}, "method": "One small cell of this glass, which a learned potential quenched from the melt. r²SCAN-D3 in the DFT code relaxed the atoms without spin, in a cell whose volume the potential had set, and HSE06 was run on the result. A gap lies between a cell's highest filled and lowest empty levels at Γ. The gap without tail states leaves about four orbitals per hundred atoms out of each band. The formation energy is from the elements' crystals, with no correction. The quench is many orders of magnitude faster than any real melt's, and the glass has no hydrogen or pores, so a deposited film may be denser or lighter. This composition may crystallise or unmix when it is really melted. In tests r²SCAN-D3 lowered the potential's resting cells by 20 to 75 meV/atom, so the potential's structures are approximate.", "check_against_measurements": "None of these values has been checked against measurements.", "atoms_in_the_cell": {"As": 14, "Ge": 11, "Se": 48, "Si": 9}, "shows_crystalline_order": false, "formation_energy_ev_per_atom": -0.201, "r2scan_gap_ev": 1.116, "r2scan_gap_without_tail_states_ev": 1.917, "hse06_gap_ev": 1.628, "hse06_gap_without_tail_states_ev": 2.45, "relaxation": {"converged": true, "steps": 9, "energy_change_ev": -0.942, "largest_force_left_ev_per_angstrom": 0.047}, "structure_from_the_learned_potential": {"cubic_cell_side_angstrom": 13.686, "positions_angstrom": {"As": [[6.116, 0.788, 9.425], [2.797, 7.956, 1.3], [13.116, 3.362, 5.666], [11.189, 10.267, 10.277], [12.165, 11.984, 11.792], [7.023, 5.145, 8.222], [10.746, 2.542, 5.658], [10.746, 9.721, 5.681], [10.83, 9.335, 3.217], [9.152, 6.248, 7.493], [0.578, 8.738, 2.233], [8.955, 11.417, 5.341], [0.285, 1.026, 6.053], [6.457, 3.071, 0.481]], "Ge": [[12.145, 12.043, 7.788], [7.476, 9.348, 3.066], [5.184, 0.233, 0.948], [8.584, 3.904, 9.656], [13.644, 3.456, 11.374], [3.069, 3.149, 12.827], [2.447, 5.535, 6.619], [4.56, 11.439, 7.87], [5.309, 1.137, 4.123], [2.986, 8.914, 4.859], [4.626, 8.744, 10.285]], "Se": [[3.005, 5.727, 2.217], [11.674, 1.857, 11.137], [5.925, 9.588, 8.501], [3.775, 4.307, 8.767], [13.419, 3.66, 3.273], [8.936, 7.797, 9.395], [5.38, 3.25, 12.002], [3.365, 3.869, 5.055], [6.052, 13.266, 7.301], [7.306, 0.837, 0.14], [5.511, 6.659, 10.991], [11.101, 0.809, 3.986], [6.688, 12.612, 10.863], [4.029, 9.407, 2.762], [0.834, 7.93, 4.511], [4.471, 2.393, 1.862], [13.294, 0.816, 0.879], [10.411, 2.773, 0.918], [0.063, 4.147, 8.955], [4.577, 9.955, 12.321], [2.527, 7.919, 9.479], [10.252, 12.883, 13.012], [5.291, 12.632, 2.892], [3.119, 12.108, 9.661], [6.569, 5.362, 3.364], [2.39, 1.482, 7.212], [3.535, 13.323, 13.02], [9.994, 11.732, 8.762], [9.814, 4.475, 4.508], [10.549, 4.536, 8.444], [7.158, 9.873, 5.468], [9.709, 8.264, 13.03], [9.225, 7.602, 3.336], [12.682, 0.662, 8.057], [2.203, 5.45, 12.181], [12.875, 7.001, 1.211], [6.837, 3.278, 6.702], [7.675, 1.685, 3.712], [12.271, 6.835, 11.177], [8.917, 4.861, 11.823], [13.078, 10.17, 13.203], [12.464, 11.378, 5.534], [13.315, 10.429, 9.093], [4.409, 7.143, 5.827], [8.432, 1.526, 9.678], [9.294, 11.255, 2.893], [2.938, 10.967, 6.116], [1.848, 1.72, 10.882]], "Si": [[9.956, 6.84, 11.232], [4.398, 5.598, 4.05], [11.997, 8.138, 13.071], [12.06, 2.07, 2.353], [4.568, 12.042, 11.414], [11.422, 1.186, 13.288], [1.913, 2.908, 8.93], [7.634, 3.753, 4.623], [3.426, 5.999, 10.349]]}}, "structure_relaxed_by_dft": {"cubic_cell_side_angstrom": 13.686, "positions_angstrom": {"As": [[5.992, 0.726, 9.478], [2.852, 8.096, 1.357], [13.142, 3.461, 5.604], [11.15, 10.365, 10.248], [12.151, 11.946, 11.889], [6.969, 5.358, 7.99], [10.805, 2.548, 5.592], [10.896, 9.613, 5.578], [10.933, 9.448, 3.102], [9.236, 6.346, 7.54], [0.57, 8.789, 2.194], [9.014, 11.272, 5.351], [0.348, 1.137, 6.044], [6.205, 3.136, 0.532]], "Ge": [[12.163, 12.084, 7.694], [7.501, 9.422, 2.873], [5.369, 0.077, 0.938], [8.342, 3.99, 9.574], [13.313, 3.322, 11.422], [2.692, 3.333, 12.969], [2.475, 5.477, 6.665], [4.618, 11.361, 7.919], [5.426, 1.024, 4.11], [2.909, 9.001, 4.934], [4.777, 8.639, 10.265]], "Se": [[3.083, 5.879, 2.286], [11.588, 1.532, 11.077], [6.012, 9.513, 8.453], [3.678, 4.37, 8.882], [13.602, 3.585, 3.245], [8.938, 7.827, 9.494], [5.033, 3.331, 12.138], [3.572, 3.884, 5.103], [6.075, 13.159, 7.308], [7.289, 1.038, 13.666], [5.489, 6.531, 11.07], [11.271, 0.814, 3.958], [6.698, 12.562, 10.864], [3.921, 9.58, 2.872], [0.758, 8.04, 4.53], [4.371, 2.093, 1.858], [13.392, 0.824, 0.767], [10.549, 2.788, 0.854], [13.605, 4.033, 8.961], [4.858, 9.841, 12.3], [2.589, 8.0, 9.537], [10.318, 12.719, 13.272], [5.799, 12.515, 2.846], [3.172, 12.075, 9.707], [6.643, 5.548, 3.392], [2.397, 1.58, 7.283], [3.6, 13.096, 13.159], [10.004, 11.821, 8.649], [9.925, 4.515, 4.427], [10.408, 4.472, 8.46], [7.074, 9.891, 5.312], [9.659, 8.169, 13.098], [9.347, 7.711, 3.126], [12.628, 0.711, 7.937], [1.914, 5.567, 12.13], [12.996, 6.953, 1.186], [6.993, 3.349, 6.644], [7.711, 1.805, 3.624], [12.143, 6.62, 11.259], [8.745, 4.802, 11.802], [13.153, 9.98, 12.995], [12.435, 11.467, 5.451], [13.254, 10.475, 9.073], [4.323, 7.218, 5.88], [8.248, 1.585, 9.654], [9.335, 11.35, 2.878], [2.78, 10.918, 6.362], [1.804, 1.811, 11.038]], "Si": [[9.847, 6.751, 11.296], [4.465, 5.668, 4.084], [11.966, 8.031, 13.08], [12.195, 2.054, 2.29], [4.619, 11.933, 11.474], [11.412, 1.072, 13.275], [1.833, 2.917, 9.054], [7.739, 3.84, 4.57], [3.327, 6.061, 10.5]]}}, "run_times": ["a learned potential's quench at 0.5 K/ps in LAMMPS, 4 melts to a run, 4 runs (400 atoms): 6,485 to 6,581 s each on 4 vCPUs (AMD EPYC).", "a learned potential's quench of 6 small cells in LAMMPS (78 atoms): 220 s on 4 vCPUs (AMD EPYC).", "r²SCAN-D3 relaxation, 6 runs (76 to 82 atoms): 81 to 392 s each on 16 vCPUs (AMD EPYC, Intel Xeon).", "r²SCAN-D3 single point, 6 runs (76 to 82 atoms): 10 to 27 s each on 16 vCPUs (AMD EPYC, Intel Xeon).", "HSE06 single point, 6 runs (76 to 82 atoms): 27 to 102 s each on 16 vCPUs (AMD EPYC, Intel Xeon)."]}